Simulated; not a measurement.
{"series": "Adsorption of the compounds MF6 on bare monoclinic HfO₂(001)", "what_changes": "the central atom M", "about": "These values are gathered from the members' own records, and the series may have further members that aren't given here. A pair of members is compared in the methods that have both. The methods disagree on it if two put it in opposite orders, each by more than any stated margin, and it's otherwise too close to tell if one is within that margin. Signs are counted likewise. A percentage is null where the mean size is within the margin. Agreement between methods doesn't show that they're right.", "quantities": [{"quantity": "adsorption energy, in eV", "methods_and_checks": ["Plane-wave PAW DFT, with one adsorbate in a periodic slab's cell. A learned potential proposed the poses, r²SCAN+rVV10 relaxed the best, and the other functionals took its lowest structure, which they relaxed again on metals and left as it was elsewhere, so another form may be lower in them. Each value is for the lowest structure found in which the adsorbate stays whole, counted from the clean slab and the free adsorbate, and is negative for binding. A member that reacted in every start, or in effect in its lowest structure, is missing. Reactions weren't searched for and no barrier was calculated, so a member with no remark on a lower product may be only metastable too. Members can also differ in their cell, as each one's coverage shows, and unlike surfaces in their slab's thickness and in how fully they're ended."], "members": [{"member": "SF6", "note": "0.9 per nm²; F bonded to the surface's Hf at 2.46 Å; counted from a metastable form of the clean slab; its class is unchecked against measurements", "r²SCAN+rVV10": -0.45, "rev-vdW-DF2": -0.24, "RPBE-D3": -0.09, "HSE06-D3": -0.34, "ωB97M-V": -0.43}, {"member": "MoF6", "note": "0.9 per nm²; Mo bonded to the surface's O at 1.79 Å, with 1 Mo–F bond much stretched, with 1 Hf–O bond of the slab opened; counted from a metastable form of the clean slab; the search also met a lower product of a reaction, at -5.73 eV in r²SCAN+rVV10; its class is unchecked against measurements; its own record has a doubt", "r²SCAN+rVV10": -3.1, "rev-vdW-DF2": -2.37, "RPBE-D3": -1.82, "HSE06-D3": -2.93, "ωB97M-V": -3.19}, {"member": "WF6", "note": "0.9 per nm²; W bonded to the surface's O at 1.72 Å, with 1 Hf–O bond of the slab opened, reaching below the outermost atoms; counted from a metastable form of the clean slab; the search also met a lower product of a reaction, at -4.08 eV in r²SCAN+rVV10; its class is unchecked against measurements", "r²SCAN+rVV10": -3.71, "rev-vdW-DF2": -2.87, "RPBE-D3": -2.17, "HSE06-D3": -3.5, "ωB97M-V": -3.79}], "agreement": {"margin": 0.05, "all methods": {"on_each_member's_sign": {"agree": 3, "disagree": 0}, "on_each_pair's_order": {"agree": 3, "disagree": 0}}, "rev-vdW-DF2 against r²SCAN+rVV10": {"on_each_member's_sign": {"agree": 3, "disagree": 0}, "on_each_pair's_order": {"agree": 3, "disagree": 0}, "mean_difference": 0.593, "mean_absolute_difference_as_percent_of_the_mean_size": 24.5, "mean_absolute_difference_in_changes_between_members_as_percent_of_their_mean_size": 19.3}, "RPBE-D3 against r²SCAN+rVV10": {"on_each_member's_sign": {"agree": 3, "disagree": 0}, "on_each_pair's_order": {"agree": 3, "disagree": 0}, "mean_difference": 1.06, "mean_absolute_difference_as_percent_of_the_mean_size": 43.8, "mean_absolute_difference_in_changes_between_members_as_percent_of_their_mean_size": 36.2}, "HSE06-D3 against r²SCAN+rVV10": {"on_each_member's_sign": {"agree": 3, "disagree": 0}, "on_each_pair's_order": {"agree": 3, "disagree": 0}, "mean_difference": 0.163, "mean_absolute_difference_as_percent_of_the_mean_size": 6.7, "mean_absolute_difference_in_changes_between_members_as_percent_of_their_mean_size": 3.1}, "ωB97M-V against r²SCAN+rVV10": {"on_each_member's_sign": {"agree": 3, "disagree": 0}, "on_each_pair's_order": {"agree": 3, "disagree": 0}, "mean_difference": -0.05, "mean_absolute_difference_as_percent_of_the_mean_size": 2.6, "mean_absolute_difference_in_changes_between_members_as_percent_of_their_mean_size": 3.4}}}]}